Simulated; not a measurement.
{"formula": "FrCeSe2", "space_group": "R-3m", "property": "orbital make-up of the electronic states", "method": {"name": "r²SCAN+rVV10, with Löwdin's projections of the states", "program": "our DFT code", "known_error": "In our tests on 61 crystals, our DFT code and VASP agreed within 0.05 eV on a centre and 1 point on a share nine times in ten, but another choice of orbitals often changes a share by 10 to 60% of itself, and typically moves a centre by 0.1 eV, or by 0.3 for an early metal's d and 0.7 for a metal's p."}, "notes": ["Our DFT code projects the states on free atoms' orbitals, made orthogonal by Löwdin's method, and our own script averages over energy, so counts and shares are approximate.", "A shell's centre is the mean energy of the middle 80% of its filled states, over all its element's atoms, and its marks are the means around their 10% and 90% points. Its count includes its share of the bonds, so a formally empty shell has one too.", "Energies are from the valence-band top, and states are counted down to −12 eV, or −17 for Ce 5d and Se 4p. A shell may have gaps between its marks, so its centre is a mean and needn't be a level. Weight in a distant band can pull a mark far out, and the centre too.", "The shares of the highest filled and the lowest empty state are means over any states that are degenerate with them. Those within 0.3 eV can differ, since a flatter band nearby can outweigh that state.", "The rest of the states lies in shells that aren't named, such as most elements' outer s, or in no orbital, as between the atoms. Most metals' empty p shells aren't projected on, so their neighbours' counts and shares take in part of that weight.", "The d shell of Ce is wide enough to take in part of the neighbours' states, so its weight in the filled states can be too high.", "These states are calculated without spin–orbit coupling, which would split Ce 4f and Se 4p.", "The remaining notes are on the crystal's structure and ground state.", "Nearly all the compounds of Fr from which the hull is built are copies of like elements' compounds, so a missing competing phase is likelier than usual.", "r²SCAN leaves the 4f electron of trivalent Ce at the Fermi level, which can make an insulator a metal. A partly filled 4f shell has several states in r²SCAN, and a calculation can end in one that is up to 0.1 eV per atom above the lowest.", "r²SCAN+rVV10 can choose the wrong magnetic order, or give one to a crystal that really has none."], "caution": "The crystal's structure or ground state is in some doubt; see the notes after the results.", "values": {"filled_shells": {"Ce 5d": {"electrons_per_atom": 1.7, "centre_eV": null, "lower_mark_eV": null, "upper_mark_eV": -2.3}, "Ce 4f": {"electrons_per_atom": 1.2, "centre_eV": -0.23, "lower_mark_eV": -2.0, "upper_mark_eV": 0.0}, "Se 4p": {"electrons_per_atom": 4.8, "centre_eV": -2.55, "lower_mark_eV": -3.4, "upper_mark_eV": -1.8}}, "shares_within_0.3_eV_of_the_valence_band_top_percent": {"Ce 4f": 99}, "shares_within_0.3_eV_of_the_conduction_band_bottom_percent": {"Ce 4f": 87, "Ce 5d": 7, "Se 4p": 2, "the rest": 4}, "shares_of_the_highest_filled_state_percent": {"Ce 4f": 100}, "shares_of_the_lowest_empty_state_percent": {"Ce 5d": 63, "Se 4p": 4, "the rest": 33}}, "structure": {"cell": {"a": 4.417, "c": 25.431}, "sites": [["Fr", "3a", 0, 0, 0], ["Ce", "3b", 0, 0, 0.5], ["Se", "6c", 0, 0, 0.229]], "relaxed_in": "r²SCAN+rVV10", "starting_structure": "a guess, made by putting other elements into another crystal's structure, with its cell estimated from like compounds, by learned potentials and a fit to DFT's volumes"}, "ground_state": {"method": "r²SCAN+rVV10", "program": "our DFT code", "energy_above_hull_meV_per_atom": 0, "magnetic_order": "antiferromagnetic", "kind_of_order_is_decided_in_this_method": false}, "notes_on_the_results": {"notes": ["Part of Ce 5d lies far down, among the s bands, which pull its lower mark down to −11.6 eV, and can pull its centre too, which comes out at −3.62 eV, so neither is given as a value.", "The remaining notes are on the crystal's structure and ground state.", "The magnetic order is undecided, since the lowest states are too close to rank with confidence.", "The gap depends on the order: in r²SCAN+rVV10 and on the same k-points, another state, with a net moment of 1.0 μB per formula unit, has a gap that is 0.07 eV narrower.", "Beside the open 4f shell of trivalent Ce, the gap in r²SCAN+rVV10 usually opens at the 4f levels, and one of this size was typically a third of HSE06's in our tests."]}, "run_times": {"this_property": ["Our DFT code, r²SCAN+rVV10 single point with density of states (8 atoms, 196 k-points, 1,352-point k-mesh for the density of states, spin-polarised): 50 s on 16 vCPUs (AMD EPYC)."]}}